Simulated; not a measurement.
{"series": "Zn clusters on bare tetragonal W₂N(001), of the β-Mo₂N type", "what_changes": "the number of atoms", "about": "These values are gathered from the members' own records, and the series may have further members that aren't given here. A pair of members is compared in the methods that have both. The methods disagree on it if two put it in opposite orders, each by more than any stated margin, and it's otherwise too close to tell if one is within that margin. Signs are counted likewise. A percentage is null where the mean size is within the margin. Agreement between methods doesn't show that they're right.", "quantities": [{"quantity": "heaped less flat, for the whole cluster (positive if flat is lower), in eV", "methods_and_checks": ["Slab DFT in our DFT code, on the lowest flat and heaped clusters that a search with learned potentials and DFT found. Each semilocal method relaxed those, and any hybrid's or VASP's values are single points. A positive binding is a gain. One that breaks or much stretches a bond of the slab counts as reacted, and is used only where no other was found, or where most clusters react. A cluster is heaped if an atom sits on top of others, or stands over 1.2 Å above one and clearly further from the slab, so an upright one counts. Any other is called flat, and can be tilted, puckered or even three-dimensional. Either may be a saddle. This method missed our own marks against measurements. In r²SCAN+rVV10, dimers' binding on metals had a median error of 47% (0.09 eV; always guessing the measured median gives 34%), too strong in 6 of 14, with the right sign in 10 of 11 changes over 0.1 eV. Lone atoms' binding, nearly all on metals, had a median error of 26% (0.53 eV; always guessing the measured median gives 15%), too strong in 21 of 26, with the right sign in 48 of 62 changes over 0.1 eV. Whether the flat cluster of six is the lower gave the observed wetting in 50 of 59 pairs, and wrongly said 'wets' in 9 and 'does not wet' in 0, while guessing that metals alone are wetted gets 50. No nitride, silica or passivated face was among these. The search can miss a form's lowest cluster, and the slab, its mesh or a sheet's cell can be too small. A search of twice the effort from another seed, on 25 random pairs whose surface mostly stays intact, ended over 0.1 eV lower for 8 of 129 structures and as much higher for 1 (by at most 1.2 eV, or 11% of that one's binding against free atoms). It found 6 forms that the first hadn't, and missed 3. With a denser mesh (and a metal one layer thicker) or a wider sheet, the binding per atom of 12 clusters of four against free atoms moved by at most 0.09 eV (2%). Heaped less flat moved by at most 0.11 eV (10% of its mean size), but for one case whose new search missed the lowest heap, by 2.0 eV."], "members": [{"member": "2 atoms", "note": "Its own record lists doubts.", "PBEsol": 0.96, "r²SCAN+rVV10": 1.13, "RPBE": 0.44}, {"member": "3 atoms", "note": "Its own record lists doubts.", "PBEsol": 1.7, "r²SCAN+rVV10": 1.74, "RPBE": 1.11}, {"member": "4 atoms", "note": "Its own record lists doubts.", "PBEsol": 1.65, "r²SCAN+rVV10": 1.77, "RPBE": 1.08}, {"member": "5 atoms", "note": "Its own record lists doubts.", "PBEsol": 1.68, "r²SCAN+rVV10": 1.8, "RPBE": 1.08}, {"member": "6 atoms", "note": "Its own record lists doubts.", "PBEsol": 1.06, "r²SCAN+rVV10": 1.2, "RPBE": 0.66}], "agreement": {"margin": 0.05, "all methods": {"on_each_member's_sign": {"agree": 5, "disagree": 0}, "on_each_pair's_order": {"agree": 7, "disagree": 0, "too_close_to_tell": 3}}, "r²SCAN+rVV10 against PBEsol": {"on_each_member's_sign": {"agree": 5, "disagree": 0}, "on_each_pair's_order": {"agree": 7, "disagree": 0, "too_close_to_tell": 3}, "mean_difference": 0.118, "mean_absolute_difference_as_percent_of_the_mean_size": 8.4, "mean_absolute_difference_in_changes_between_members_as_percent_of_their_mean_size": 13.3}, "RPBE against PBEsol": {"on_each_member's_sign": {"agree": 5, "disagree": 0}, "on_each_pair's_order": {"agree": 7, "disagree": 0, "too_close_to_tell": 3}, "mean_difference": -0.536, "mean_absolute_difference_as_percent_of_the_mean_size": 38.0, "mean_absolute_difference_in_changes_between_members_as_percent_of_their_mean_size": 22.4}}}, {"quantity": "binding of the last atom, against a lone adatom, in eV", "methods_and_checks": ["Slab DFT in our DFT code, on the lowest flat and heaped clusters that a search with learned potentials and DFT found. Each semilocal method relaxed those, and any hybrid's or VASP's values are single points. A positive binding is a gain. One that breaks or much stretches a bond of the slab counts as reacted, and is used only where no other was found, or where most clusters react. A cluster is heaped if an atom sits on top of others, or stands over 1.2 Å above one and clearly further from the slab, so an upright one counts. Any other is called flat, and can be tilted, puckered or even three-dimensional. Either may be a saddle. This method missed our own marks against measurements. In r²SCAN+rVV10, dimers' binding on metals had a median error of 47% (0.09 eV; always guessing the measured median gives 34%), too strong in 6 of 14, with the right sign in 10 of 11 changes over 0.1 eV. Lone atoms' binding, nearly all on metals, had a median error of 26% (0.53 eV; always guessing the measured median gives 15%), too strong in 21 of 26, with the right sign in 48 of 62 changes over 0.1 eV. Whether the flat cluster of six is the lower gave the observed wetting in 50 of 59 pairs, and wrongly said 'wets' in 9 and 'does not wet' in 0, while guessing that metals alone are wetted gets 50. No nitride, silica or passivated face was among these. The search can miss a form's lowest cluster, and the slab, its mesh or a sheet's cell can be too small. A search of twice the effort from another seed, on 25 random pairs whose surface mostly stays intact, ended over 0.1 eV lower for 8 of 129 structures and as much higher for 1 (by at most 1.2 eV, or 11% of that one's binding against free atoms). It found 6 forms that the first hadn't, and missed 3. With a denser mesh (and a metal one layer thicker) or a wider sheet, the binding per atom of 12 clusters of four against free atoms moved by at most 0.09 eV (2%). Heaped less flat moved by at most 0.11 eV (10% of its mean size), but for one case whose new search missed the lowest heap, by 2.0 eV."], "members": [{"member": "2 atoms", "note": "Its own record lists doubts.", "PBEsol": -0.59, "r²SCAN+rVV10": -0.48, "RPBE": -0.44}, {"member": "3 atoms", "note": "Its own record lists doubts.", "PBEsol": 0.34, "r²SCAN+rVV10": 0.33, "RPBE": 0.31}, {"member": "4 atoms", "note": "Its own record lists doubts.", "PBEsol": 0.31, "r²SCAN+rVV10": 0.38, "RPBE": 0.29}, {"member": "5 atoms", "note": "Its own record lists doubts.", "PBEsol": 0.32, "r²SCAN+rVV10": 0.38, "RPBE": 0.28}, {"member": "6 atoms", "note": "Its own record lists doubts.", "PBEsol": -0.27, "r²SCAN+rVV10": -0.18, "RPBE": -0.12}], "agreement": {"margin": 0.05, "all methods": {"on_each_member's_sign": {"agree": 5, "disagree": 0}, "on_each_pair's_order": {"agree": 7, "disagree": 0, "too_close_to_tell": 3}}, "r²SCAN+rVV10 against PBEsol": {"on_each_member's_sign": {"agree": 5, "disagree": 0}, "on_each_pair's_order": {"agree": 7, "disagree": 0, "too_close_to_tell": 3}, "mean_difference": 0.064, "mean_absolute_difference_as_percent_of_the_mean_size": 18.6, "mean_absolute_difference_in_changes_between_members_as_percent_of_their_mean_size": 11.0}, "RPBE against PBEsol": {"on_each_member's_sign": {"agree": 5, "disagree": 0}, "on_each_pair's_order": {"agree": 7, "disagree": 0, "too_close_to_tell": 3}, "mean_difference": 0.042, "mean_absolute_difference_as_percent_of_the_mean_size": 21.3, "mean_absolute_difference_in_changes_between_members_as_percent_of_their_mean_size": 22.9}}}, {"quantity": "energy per atom over the bulk metal, in eV", "methods_and_checks": ["Slab DFT in our DFT code, on the lowest flat and heaped clusters that a search with learned potentials and DFT found. Each semilocal method relaxed those, and any hybrid's or VASP's values are single points. A positive binding is a gain. One that breaks or much stretches a bond of the slab counts as reacted, and is used only where no other was found, or where most clusters react. A cluster is heaped if an atom sits on top of others, or stands over 1.2 Å above one and clearly further from the slab, so an upright one counts. Any other is called flat, and can be tilted, puckered or even three-dimensional. Either may be a saddle. This method missed our own marks against measurements. In r²SCAN+rVV10, dimers' binding on metals had a median error of 47% (0.09 eV; always guessing the measured median gives 34%), too strong in 6 of 14, with the right sign in 10 of 11 changes over 0.1 eV. Lone atoms' binding, nearly all on metals, had a median error of 26% (0.53 eV; always guessing the measured median gives 15%), too strong in 21 of 26, with the right sign in 48 of 62 changes over 0.1 eV. Whether the flat cluster of six is the lower gave the observed wetting in 50 of 59 pairs, and wrongly said 'wets' in 9 and 'does not wet' in 0, while guessing that metals alone are wetted gets 50. No nitride, silica or passivated face was among these. The search can miss a form's lowest cluster, and the slab, its mesh or a sheet's cell can be too small. A search of twice the effort from another seed, on 25 random pairs whose surface mostly stays intact, ended over 0.1 eV lower for 8 of 129 structures and as much higher for 1 (by at most 1.2 eV, or 11% of that one's binding against free atoms). It found 6 forms that the first hadn't, and missed 3. With a denser mesh (and a metal one layer thicker) or a wider sheet, the binding per atom of 12 clusters of four against free atoms moved by at most 0.09 eV (2%). Heaped less flat moved by at most 0.11 eV (10% of its mean size), but for one case whose new search missed the lowest heap, by 2.0 eV."], "members": [{"member": "2 atoms", "note": "Its own record lists doubts.", "PBEsol": -0.14, "r²SCAN+rVV10": -0.19, "RPBE": -0.12}, {"member": "3 atoms", "note": "Its own record lists doubts.", "PBEsol": -0.35, "r²SCAN+rVV10": -0.38, "RPBE": -0.29}, {"member": "4 atoms", "note": "Its own record lists doubts.", "PBEsol": -0.45, "r²SCAN+rVV10": -0.48, "RPBE": -0.38}, {"member": "5 atoms", "note": "Its own record lists doubts.", "PBEsol": -0.51, "r²SCAN+rVV10": -0.55, "RPBE": -0.42}, {"member": "6 atoms", "note": "Its own record lists doubts.", "PBEsol": -0.45, "r²SCAN+rVV10": -0.5, "RPBE": -0.39}], "agreement": {"margin": 0.04, "all methods": {"on_each_member's_sign": {"agree": 5, "disagree": 0}, "on_each_pair's_order": {"agree": 7, "disagree": 0, "too_close_to_tell": 3}}, "r²SCAN+rVV10 against PBEsol": {"on_each_member's_sign": {"agree": 5, "disagree": 0}, "on_each_pair's_order": {"agree": 9, "disagree": 0, "too_close_to_tell": 1}, "mean_difference": -0.04, "mean_absolute_difference_as_percent_of_the_mean_size": 10.5, "mean_absolute_difference_in_changes_between_members_as_percent_of_their_mean_size": 7.1}, "RPBE against PBEsol": {"on_each_member's_sign": {"agree": 5, "disagree": 0}, "on_each_pair's_order": {"agree": 7, "disagree": 0, "too_close_to_tell": 3}, "mean_difference": 0.06, "mean_absolute_difference_as_percent_of_the_mean_size": 15.8, "mean_absolute_difference_in_changes_between_members_as_percent_of_their_mean_size": 17.9}}}]}